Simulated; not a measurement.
{"material": "Pn-3m SiC₂N₄(110) on C2/c Y₂SiO₅(20-1)", "family": "junctions of semiconductors and insulators", "design": {"substrate": "Y2SiO5", "film": "SiC2N4", "fit": 1}, "method": "One abrupt interface between two stoichiometric slabs in vacuum, at 0 K, with the film strained to the substrate. Indices are on the axes of each space group's standard setting. Each crystal was relaxed beforehand in r²SCAN+rVV10 in VASP. The learned potential PET-MAD ranked its faces and endings, and with D3 chose the arrangement, and but for magnetic metals and some other magnets set the film's thinning and inner displacements and each slab's far face, which DFT holds as they are. r²SCAN+rVV10 in our DFT code (PAW, 480 eV, dipole correction) relaxed up to 6 Å on each side of the interface, and the same atoms of each slab alone, for up to three pairs of endings. The values are those of the pair with the highest work of separation less the cost of its two cuts, which is the potential's less what the bare slabs gain in DFT. Band edges are those of the unstrained bulk crystals in HSE06, plus any spin–orbit shift from r²SCAN in VASP, lined up by the atoms' potentials in each slab's middle, and followed to the interface along any field there.", "check_against_measurements": {"summary": "The valence offsets were compared with published measurements on 103 pairs, whatever face was measured, and the conduction offsets on 40, many of them derived from measured gaps. They were 0.91 and 0.93 eV off (root mean square). Half of the valence offsets were within 0.38 eV, but 19 missed by over 1 eV, and the worst by 3.9 eV. Sorted afterwards, those with a face that is said to be made neutral by a partly filled plane, or with a warning of a field, did no better than predicting no change, and those with a gap of over 6 eV were about 1.2 eV off. The work and the dipole are unchecked. About a fifth of the library was added after this comparison: most of its magnets, ordered alloys and semimetals, every crystal of over 24 atoms, and those with Pr, Nd or a noble gas.", "properties": {"valence offset": {"bar": "missed, with a mean error in a change of 0.92 eV, against a bar of 0.35 and 1.76 for predicting no change", "least_change_taken_as_resolved": "0.95 eV"}, "conduction offset": {"bar": "missed, with a mean error in a change of 0.70 eV, against a bar of 0.35 and 1.42 for predicting no change", "least_change_taken_as_resolved": "0.95 eV"}}}, "known_limit": "Our DFT code often warns that a k-mesh, which is shifted off Γ, lacks the crystal's symmetry. For 107 bulk crystals with that warning, the HSE06 gaps were within 0.1 eV of VASP's. Its effect on the slabs is untested.", "warnings": ["Only those faces of Y₂SiO₅ that have small cells were tried, so it may have one of lower energy.", "Nothing tests how far the two crystals would react in time, or whether this interface could be grown. Other faces, endings or oxygen contents can give very different values."], "caution": "Some of these results are doubtful; see the notes after them.", "substrate": {"formula": "Y2SiO5", "space_group": "C2/c", "lattice_lengths_A": [14.412, 6.704, 10.377], "face": "(20-1)", "cells_in_the_ending": 1, "outer_planes_before_relaxing": "O, YO at 1.0 Å, YSiO₂ at 1.5 Å, O at 1.6 Å", "on_the_relaxed_bare_face": "each element's outermost atom lies at a depth of 0.0 Å for O, 0.9 Å for Y and 1.1 Å for Si", "hse06_gap_eV": 6.56, "r2scan_rvv10_gap_without_spin_orbit_coupling_eV": 5.42, "spin_orbit_coupling_included": true, "bare_ionisation_energy_eV": 7.45, "bare_electron_affinity_eV": 0.89}, "film": {"formula": "SiC2N4", "space_group": "Pn-3m", "lattice_lengths_A": [6.639, 6.639, 6.639], "face": "(110)", "cells_in_the_ending": 1, "outer_planes_before_relaxing": "N, C at 1.0 Å, N at 2.0 Å (the cut goes through a plane of N₂, and leaves it partly filled, with N)", "on_the_relaxed_bare_face": "each element's outermost atom lies at a depth of 0.0 Å for N, 0.0 Å for C and 0.8 Å for Si", "note": "The lattice lengths are the unstrained crystal's, and the bare levels the strained film's.", "hse06_gap_eV": 5.56, "r2scan_rvv10_gap_without_spin_orbit_coupling_eV": 4.79, "spin_orbit_coupling_included": false, "bare_ionisation_energy_eV": 7.3, "bare_electron_affinity_eV": 1.74}, "fit": "2 cells of SiC₂N₄(110) on 2 of Y₂SiO₅(20-1), with [001] along [010], in 119.8 Å² and 304 atoms; the film is strained by +1.0% and −4.8% in the plane and +2.5% along its normal", "values": {"valence_offset_eV": 0.14, "conduction_offset_eV": -0.86, "work_of_separation_J_per_m2": 0.81, "shortest_distance_across_A": 1.6, "interface_dipole_eV": -0.01, "alignment": "between types I and II, as the two valence edges are nearly level"}, "standard_errors": {}, "definitions": {"valence_offset_eV": "The film's valence edge less the substrate's.", "conduction_offset_eV": "The film's conduction edge less the substrate's.", "work_of_separation_J_per_m2": "The energy to part the interface into two relaxed slabs, with the film still strained.", "shortest_distance_across_A": "The shortest distance between an atom of the substrate and one of the film.", "interface_dipole_eV": "How far joining raises the film's levels against the substrate's, from where a common vacuum level puts them."}, "search": ["the learned potential PET-MAD, with D3's dispersion, relaxed 32 placings, and has a work of separation of 0.61 J/m² for this one", "Y₂SiO₅ ends, before relaxing and in one cell of its face, in O, YO at 1.0 Å, YSiO₂ at 1.5 Å, O at 1.6 Å", "SiC₂N₄ ends, before relaxing and in one cell of its face, in N, C at 1.0 Å, N at 2.0 Å (the cut goes through a plane of N₂, and leaves it partly filled, with N)"], "other_endings": [], "bonding": "shortest distance across 1.60 Å (Si–O, the film's atom first); contacts within 1.17 times their covalent radii and 0.7 Å of both atoms' shortest: Si–O 0.8 per nm² at 1.60 Å, N–Y 5.0 per nm² at 2.39–3.01 Å, C–Y 0.8 per nm² at 2.63 Å", "structure": {"cell_A": [[6.704, 0.0, 0.0], [0.0, 17.875, 0.0], [0.0, 0.0, 53.76]], "symbols": "O O Y O Si Y O O O O Y Si O Y O O O O Y O Si Y O O O O Y Si O Y O O O O Y O Si Y O O O O Y Si O Y O O O O Y O Si Y O O O O Y Si O Y O O O O Y O Si Y O O O O Y Si O Y O O O O Y O Si Y O O O O Y Si O Y O O O O Y O Si Y O O O O Y Si O Y O O O O Y O Si Y O O O O Y Si O Y O O O O Y O Si Y O O O O Y Si O Y O O O O Y O Si Y O O O O Y Si O Y O O O O Y O Si Y O O O O Y Si O Y O O O O Y O Si Y O O O O Y Si O Y O O N C N Si Si C C N N N N N N C C N N Si Si C C N N N N N N C C N N Si Si C C N N N N N N C C N N Si Si C C N N N N N C N N C N Si Si C C N N N N N N C C N N Si Si C C N N N N N N C C N N Si Si C C N N N N N N C C N N Si Si C C N N N N N C N", "substrate_atoms": 192, "positions_from_the_learned_potential_A": [[3.13, 0.92, 6.83], [0.35, 5.81, 7.38], [4.96, 5.24, 7.76], [4.93, 7.51, 7.78], [2.76, 1.95, 7.98], [0.36, 7.99, 7.95], [2.53, 8.72, 8.2], [3.58, 3.39, 7.86], [3.18, 6.13, 8.8], [3.43, 1.19, 9.31], [5.62, 1.94, 8.85], [3.66, 7.71, 8.77], [1.22, 2.35, 8.45], [1.45, 4.76, 8.93], [5.94, 4.15, 9.31], [0.81, 6.86, 9.93], [4.19, 8.21, 10.22], [6.09, 1.83, 10.88], [1.71, 1.26, 11.02], [1.45, 3.86, 11.2], [0.59, 7.22, 11.48], [5.89, 4.04, 11.55], [3.84, 4.97, 11.65], [6.63, 8.68, 11.76], [3.36, 2.42, 12.11], [6.27, 6.15, 12.14], [4.2, 7.12, 12.23], [2.74, 3.92, 12.24], [1.94, 7.29, 12.44], [5.06, 0.92, 12.63], [0.65, 0.38, 12.84], [5.72, 2.97, 13.5], [2.37, 4.36, 13.75], [4.0, 6.96, 14.41], [1.71, 6.41, 14.62], [5.29, 0.04, 14.81], [6.09, 3.41, 15.01], [0.85, 0.22, 15.02], [2.91, 1.18, 15.11], [0.01, 4.91, 15.14], [6.7, 7.56, 15.65], [0.44, 2.36, 15.68], [2.5, 3.32, 15.76], [3.96, 0.13, 15.78], [4.77, 3.5, 15.97], [4.99, 6.06, 16.17], [2.7, 5.52, 16.37], [4.33, 8.11, 17.04], [4.33, 0.57, 17.29], [2.7, 3.16, 17.95], [4.99, 2.62, 18.16], [4.77, 5.18, 18.35], [3.96, 8.55, 18.55], [2.5, 5.36, 18.56], [0.44, 6.33, 18.65], [6.7, 1.12, 18.68], [0.01, 3.77, 19.19], [2.91, 7.5, 19.22], [0.85, 8.47, 19.3], [6.09, 5.27, 19.32], [5.29, 8.64, 19.51], [1.71, 2.27, 19.71], [4.0, 1.73, 19.91], [2.37, 4.32, 20.58], [5.72, 5.71, 20.83], [0.65, 8.31, 21.49], [5.06, 7.76, 21.7], [1.94, 1.39, 21.89], [2.74, 4.75, 22.11], [4.24, 1.52, 22.12], [6.3, 2.6, 22.07], [3.35, 6.26, 22.22], [3.29, 8.93, 22.65], [3.84, 3.69, 22.69], [5.88, 4.66, 22.81], [0.57, 1.5, 22.79], [1.45, 4.84, 23.14], [1.67, 7.4, 23.32], [6.08, 6.86, 23.44], [4.21, 0.49, 24.17], [0.75, 1.87, 24.35], [5.86, 4.56, 25.04], [1.42, 3.9, 25.44], [1.2, 6.58, 25.74], [3.65, 1.0, 25.61], [5.71, 6.77, 25.57], [3.54, 7.51, 25.39], [3.18, 2.58, 25.52], [3.14, 5.18, 26.67], [5.92, 8.97, 26.14], [0.31, 0.69, 26.29], [2.64, 6.68, 26.47], [4.9, 1.22, 26.62], [4.93, 3.49, 26.68], [0.33, 2.84, 26.91], [2.85, 7.71, 27.81], [6.48, 9.86, 6.83], [3.7, 14.74, 7.38], [1.61, 14.17, 7.76], [1.58, 16.45, 7.78], [6.11, 10.89, 7.98], [3.71, 16.93, 7.95], [5.88, 17.66, 8.2], [0.23, 12.32, 7.86], [6.53, 15.07, 8.8], [0.08, 10.12, 9.31], [2.27, 10.87, 8.85], [0.31, 16.64, 8.77], [4.58, 11.28, 8.45], [4.8, 13.7, 8.93], [2.59, 13.08, 9.31], [4.16, 15.8, 9.93], [0.84, 17.15, 10.22], [2.74, 10.77, 10.88], [5.07, 10.2, 11.02], [4.8, 12.8, 11.2], [3.94, 16.16, 11.48], [2.54, 12.97, 11.55], [0.49, 13.9, 11.65], [3.28, 17.62, 11.76], [0.01, 11.36, 12.11], [2.91, 15.09, 12.14], [0.85, 16.05, 12.23], [6.09, 12.86, 12.24], [5.29, 16.23, 12.44], [1.71, 9.86, 12.63], [4.0, 9.31, 12.84], [2.37, 11.91, 13.5], [5.72, 13.3, 13.75], [0.65, 15.89, 14.41], [5.06, 15.35, 14.62], [1.94, 8.98, 14.81], [2.74, 12.34, 15.01], [4.2, 9.15, 15.02], [6.27, 10.12, 15.11], [3.36, 13.85, 15.14], [3.34, 16.5, 15.65], [3.79, 11.29, 15.68], [5.86, 12.26, 15.76], [0.61, 9.07, 15.78], [1.41, 12.44, 15.97], [1.64, 15.0, 16.17], [6.06, 14.46, 16.37], [0.98, 17.05, 17.04], [0.98, 9.51, 17.29], [6.06, 12.1, 17.95], [1.64, 11.56, 18.16], [1.41, 14.12, 18.35], [0.61, 17.49, 18.55], [5.86, 14.3, 18.56], [3.79, 15.26, 18.65], [3.34, 10.05, 18.68], [3.36, 12.71, 19.19], [6.27, 16.44, 19.22], [4.2, 17.4, 19.3], [2.74, 14.21, 19.32], [1.94, 17.58, 19.51], [5.06, 11.21, 19.71], [0.65, 10.66, 19.91], [5.72, 13.26, 20.58], [2.37, 14.65, 20.83], [4.0, 17.24, 21.49], [1.71, 16.7, 21.7], [5.29, 10.33, 21.89], [6.14, 13.7, 22.08], [0.86, 10.49, 22.11], [2.94, 11.46, 22.02], [6.7, 15.22, 22.15], [6.56, 0.06, 22.49], [0.54, 12.66, 22.65], [2.6, 13.58, 22.78], [3.93, 10.42, 22.78], [4.85, 13.71, 23.1], [5.06, 16.36, 23.3], [2.74, 15.78, 23.42], [0.88, 9.4, 24.1], [4.16, 10.86, 24.31], [2.66, 13.47, 24.95], [4.91, 12.93, 25.34], [4.65, 15.42, 25.53], [0.38, 9.95, 25.55], [2.37, 15.65, 25.54], [0.21, 16.53, 24.95], [6.62, 11.52, 25.46], [0.15, 14.21, 26.24], [2.51, 17.87, 26.21], [3.8, 9.76, 26.19], [6.14, 15.71, 26.18], [1.68, 10.09, 26.51], [1.69, 12.46, 26.58], [3.8, 11.76, 26.81], [6.34, 16.68, 27.42], [3.69, 15.1, 46.93], [4.25, 15.11, 45.9], [4.89, 15.1, 44.81], [5.61, 15.35, 43.43], [2.23, 10.83, 42.37], [0.81, 17.53, 43.17], [0.75, 13.17, 42.82], [1.73, 0.46, 42.93], [6.66, 16.74, 43.36], [1.6, 12.3, 42.62], [6.69, 14.05, 42.97], [3.71, 10.79, 41.63], [4.57, 15.52, 42.11], [4.33, 11.43, 40.79], [4.19, 16.0, 41.07], [5.03, 12.01, 40.01], [3.8, 16.48, 40.03], [6.0, 12.0, 38.65], [2.86, 16.47, 38.65], [1.08, 14.23, 38.64], [1.07, 0.82, 38.65], [1.98, 15.03, 38.64], [0.19, 13.43, 38.65], [1.99, 0.05, 38.63], [0.16, 1.61, 38.67], [3.81, 16.46, 37.27], [5.06, 12.0, 37.26], [4.42, 16.47, 36.23], [4.43, 12.01, 36.24], [5.03, 16.48, 35.2], [3.8, 12.01, 35.22], [6.0, 16.47, 33.84], [2.86, 12.01, 33.84], [1.08, 0.83, 33.83], [1.07, 14.23, 33.84], [1.98, 1.63, 33.83], [0.19, 0.03, 33.84], [1.99, 13.45, 33.82], [0.16, 15.02, 33.86], [3.91, 12.03, 32.53], [5.11, 16.48, 32.42], [4.78, 12.08, 31.73], [4.52, 16.31, 31.41], [5.69, 12.05, 30.95], [3.88, 16.1, 30.39], [6.14, 12.86, 29.55], [2.69, 17.1, 29.89], [0.77, 15.33, 29.79], [2.0, 1.65, 29.89], [1.16, 16.51, 29.73], [0.39, 14.22, 29.97], [2.96, 0.84, 29.84], [1.13, 2.44, 29.95], [4.9, 13.46, 28.69], [3.86, 13.92, 28.23], [5.7, 5.78, 27.77], [3.69, 6.17, 46.93], [4.25, 6.17, 45.9], [4.89, 6.16, 44.81], [5.61, 6.41, 43.43], [2.23, 1.89, 42.37], [0.81, 8.59, 43.17], [0.75, 4.24, 42.82], [1.73, 9.39, 42.93], [6.66, 7.8, 43.36], [1.6, 3.36, 42.62], [6.69, 5.11, 42.97], [3.71, 1.85, 41.63], [4.57, 6.58, 42.11], [4.33, 2.49, 40.79], [4.19, 7.07, 41.07], [5.03, 3.07, 40.01], [3.8, 7.54, 40.03], [6.0, 3.06, 38.65], [2.86, 7.54, 38.65], [1.08, 5.3, 38.64], [1.07, 9.76, 38.65], [1.98, 6.09, 38.64], [0.19, 4.5, 38.65], [1.99, 8.98, 38.63], [0.16, 10.55, 38.67], [3.81, 7.52, 37.27], [5.06, 3.06, 37.26], [4.42, 7.53, 36.23], [4.43, 3.07, 36.24], [5.03, 7.54, 35.2], [3.8, 3.07, 35.22], [6.0, 7.53, 33.84], [2.86, 3.07, 33.84], [1.08, 9.76, 33.83], [1.07, 5.29, 33.84], [1.98, 10.56, 33.83], [0.19, 8.97, 33.84], [1.99, 4.52, 33.82], [0.16, 6.08, 33.86], [3.81, 3.05, 32.43], [5.08, 7.57, 32.39], [5.0, 3.07, 32.24], [4.45, 7.9, 31.41], [6.22, 3.04, 32.03], [3.85, 8.18, 30.38], [0.15, 3.7, 30.63], [2.52, 8.22, 29.33], [1.29, 6.09, 30.46], [1.16, 10.7, 29.03], [1.39, 7.21, 30.05], [1.2, 4.98, 30.93], [1.91, 9.84, 29.35], [0.5, 11.72, 28.73], [5.62, 4.18, 29.6], [5.7, 5.08, 28.71], [2.86, 14.38, 27.73]], "relaxed_positions_A": [[3.13, 0.92, 6.83], [0.35, 5.81, 7.38], [4.96, 5.24, 7.76], [4.93, 7.51, 7.78], [2.76, 1.95, 7.98], [0.36, 7.99, 7.95], [2.53, 8.72, 8.2], [3.58, 3.39, 7.86], [3.18, 6.13, 8.8], [3.43, 1.19, 9.31], [5.62, 1.94, 8.85], [3.66, 7.71, 8.77], [1.22, 2.35, 8.45], [1.45, 4.76, 8.93], [5.94, 4.15, 9.31], [0.81, 6.86, 9.93], [4.19, 8.21, 10.22], [6.09, 1.83, 10.88], [1.71, 1.26, 11.02], [1.45, 3.86, 11.2], [0.59, 7.22, 11.48], [5.89, 4.04, 11.55], [3.84, 4.97, 11.65], [6.63, 8.68, 11.76], [3.36, 2.42, 12.11], [6.27, 6.15, 12.14], [4.2, 7.12, 12.23], [2.74, 3.92, 12.24], [1.94, 7.29, 12.44], [5.06, 0.92, 12.63], [0.65, 0.38, 12.84], [5.72, 2.97, 13.5], [2.37, 4.36, 13.75], [4.0, 6.96, 14.41], [1.71, 6.41, 14.62], [5.29, 0.04, 14.81], [6.09, 3.41, 15.01], [0.85, 0.22, 15.02], [2.91, 1.18, 15.11], [0.01, 4.91, 15.14], [6.7, 7.56, 15.65], [0.44, 2.36, 15.68], [2.5, 3.32, 15.76], [3.96, 0.13, 15.78], [4.77, 3.5, 15.97], [4.99, 6.06, 16.17], [2.7, 5.52, 16.37], [4.33, 8.11, 17.04], [4.33, 0.57, 17.29], [2.7, 3.16, 17.95], [4.99, 2.62, 18.16], [4.77, 5.18, 18.35], [3.96, 8.55, 18.55], [2.5, 5.36, 18.56], [0.44, 6.33, 18.65], [6.7, 1.12, 18.68], [0.01, 3.77, 19.19], [2.91, 7.5, 19.22], [0.85, 8.47, 19.3], [6.09, 5.27, 19.32], [5.29, 8.64, 19.51], [1.71, 2.27, 19.71], [4.0, 1.73, 19.91], [2.37, 4.32, 20.58], [5.72, 5.71, 20.83], [0.65, 8.31, 21.49], [5.06, 7.76, 21.7], [1.94, 1.39, 21.89], [2.73, 4.74, 22.1], [4.23, 1.55, 22.08], [6.29, 2.6, 22.13], [3.35, 6.25, 22.23], [3.37, 8.9, 22.79], [3.82, 3.7, 22.72], [5.84, 4.67, 22.85], [0.58, 1.5, 22.8], [1.42, 4.84, 23.11], [1.62, 7.38, 23.25], [6.05, 6.88, 23.46], [4.32, 0.5, 24.09], [0.82, 1.84, 24.36], [5.93, 4.59, 25.1], [1.5, 3.88, 25.38], [1.36, 6.59, 25.57], [3.77, 0.98, 25.54], [5.83, 6.78, 25.63], [3.75, 7.62, 25.9], [3.26, 2.53, 25.55], [3.16, 5.11, 26.67], [6.12, 8.98, 26.22], [0.48, 0.68, 26.35], [2.65, 6.64, 26.58], [5.02, 1.13, 26.57], [5.01, 3.42, 26.7], [0.44, 2.83, 26.9], [2.28, 7.39, 28.03], [6.48, 9.86, 6.83], [3.7, 14.74, 7.38], [1.61, 14.17, 7.76], [1.58, 16.45, 7.78], [6.11, 10.89, 7.98], [3.71, 16.93, 7.95], [5.88, 17.66, 8.2], [0.23, 12.32, 7.86], [6.53, 15.07, 8.8], [0.08, 10.12, 9.31], [2.27, 10.87, 8.85], [0.31, 16.64, 8.77], [4.58, 11.28, 8.45], [4.8, 13.7, 8.93], [2.59, 13.08, 9.31], [4.16, 15.8, 9.93], [0.84, 17.15, 10.22], [2.74, 10.77, 10.88], [5.07, 10.2, 11.02], [4.8, 12.8, 11.2], [3.94, 16.16, 11.48], [2.54, 12.97, 11.55], [0.49, 13.9, 11.65], [3.28, 17.62, 11.76], [0.01, 11.36, 12.11], [2.91, 15.09, 12.14], [0.85, 16.05, 12.23], [6.09, 12.86, 12.24], [5.29, 16.23, 12.44], [1.71, 9.86, 12.63], [4.0, 9.31, 12.84], [2.37, 11.91, 13.5], [5.72, 13.3, 13.75], [0.65, 15.89, 14.41], [5.06, 15.35, 14.62], [1.94, 8.98, 14.81], [2.74, 12.34, 15.01], [4.2, 9.15, 15.02], [6.27, 10.12, 15.11], [3.36, 13.85, 15.14], [3.34, 16.5, 15.65], [3.79, 11.29, 15.68], [5.86, 12.26, 15.76], [0.61, 9.07, 15.78], [1.41, 12.44, 15.97], [1.64, 15.0, 16.17], [6.06, 14.46, 16.37], [0.98, 17.05, 17.04], [0.98, 9.51, 17.29], [6.06, 12.1, 17.95], [1.64, 11.56, 18.16], [1.41, 14.12, 18.35], [0.61, 17.49, 18.55], [5.86, 14.3, 18.56], [3.79, 15.26, 18.65], [3.34, 10.05, 18.68], [3.36, 12.71, 19.19], [6.27, 16.44, 19.22], [4.2, 17.4, 19.3], [2.74, 14.21, 19.32], [1.94, 17.58, 19.51], [5.06, 11.21, 19.71], [0.65, 10.66, 19.91], [5.72, 13.26, 20.58], [2.37, 14.65, 20.83], [4.0, 17.24, 21.49], [1.71, 16.7, 21.7], [5.29, 10.33, 21.89], [6.15, 13.7, 22.07], [0.85, 10.51, 22.08], [2.93, 11.43, 22.12], [6.72, 15.22, 22.15], [6.6, 0.05, 22.5], [0.55, 12.67, 22.68], [2.62, 13.58, 22.77], [3.96, 10.41, 22.84], [4.87, 13.75, 23.11], [5.09, 16.38, 23.27], [2.79, 15.76, 23.42], [0.9, 9.41, 24.06], [4.27, 10.9, 24.35], [2.73, 13.47, 25.0], [4.98, 12.97, 25.33], [4.72, 15.33, 25.68], [0.53, 9.94, 25.54], [2.39, 15.67, 25.48], [0.22, 16.49, 24.96], [6.69, 11.49, 25.54], [0.3, 14.21, 26.31], [2.63, 17.8, 26.01], [4.05, 9.88, 26.25], [6.24, 15.68, 26.22], [1.88, 10.12, 26.42], [1.74, 12.42, 26.59], [3.89, 11.92, 26.95], [6.58, 16.61, 27.47], [3.25, 15.09, 46.82], [3.8, 15.1, 45.79], [4.45, 15.09, 44.7], [5.17, 15.33, 43.31], [1.79, 10.81, 42.25], [0.36, 17.51, 43.05], [0.31, 13.16, 42.71], [1.29, 0.44, 42.81], [6.21, 16.72, 43.25], [1.15, 12.28, 42.5], [6.25, 14.03, 42.85], [3.27, 10.77, 41.52], [4.13, 15.51, 42.0], [3.89, 11.41, 40.67], [3.75, 15.99, 40.96], [4.59, 11.99, 39.9], [3.35, 16.46, 39.92], [5.56, 11.98, 38.54], [2.42, 16.46, 38.53], [0.64, 14.22, 38.53], [0.63, 0.81, 38.54], [1.54, 15.02, 38.53], [-0.25, 13.42, 38.54], [1.54, 0.03, 38.52], [-0.28, 1.6, 38.56], [3.37, 16.44, 37.16], [4.62, 11.99, 37.15], [3.97, 16.45, 36.12], [3.99, 11.99, 36.13], [4.59, 16.46, 35.09], [3.35, 12.0, 35.11], [5.56, 16.45, 33.73], [2.42, 11.99, 33.72], [0.64, 0.81, 33.71], [0.63, 14.21, 33.73], [1.54, 1.61, 33.72], [-0.25, 0.01, 33.73], [1.54, 13.44, 33.71], [-0.28, 15.0, 33.75], [3.39, 11.96, 32.35], [4.62, 16.41, 32.34], [4.25, 11.99, 31.52], [4.28, 16.86, 31.28], [5.1, 11.95, 30.66], [3.93, 17.29, 30.2], [6.0, 12.9, 29.6], [2.58, 16.78, 29.3], [0.89, 15.0, 30.36], [1.39, 1.25, 29.31], [1.45, 16.07, 30.37], [0.36, 13.91, 30.45], [1.89, 0.34, 28.66], [0.89, 2.17, 29.9], [4.96, 13.96, 28.71], [4.08, 14.74, 28.52], [5.82, 6.05, 27.91], [3.25, 6.15, 46.82], [3.8, 6.16, 45.79], [4.45, 6.15, 44.7], [5.17, 6.39, 43.31], [1.79, 1.87, 42.25], [0.36, 8.58, 43.05], [0.31, 4.22, 42.71], [1.29, 9.38, 42.81], [6.21, 7.78, 43.25], [1.15, 3.34, 42.5], [6.25, 5.1, 42.85], [3.27, 1.83, 41.52], [4.13, 6.57, 42.0], [3.89, 2.47, 40.67], [3.75, 7.05, 40.96], [4.59, 3.06, 39.9], [3.35, 7.53, 39.92], [5.56, 3.05, 38.54], [2.42, 7.52, 38.53], [0.64, 5.28, 38.53], [0.63, 9.74, 38.54], [1.54, 6.08, 38.53], [-0.25, 4.48, 38.54], [1.54, 8.97, 38.52], [-0.28, 10.54, 38.56], [3.37, 7.51, 37.16], [4.62, 3.05, 37.15], [3.97, 7.51, 36.12], [3.99, 3.06, 36.13], [4.59, 7.52, 35.09], [3.35, 3.06, 35.11], [5.56, 7.52, 33.73], [2.42, 3.05, 33.72], [0.64, 9.75, 33.71], [0.63, 5.28, 33.73], [1.54, 10.55, 33.72], [-0.25, 8.95, 33.73], [1.54, 4.5, 33.71], [-0.28, 6.07, 33.75], [3.44, 3.01, 32.38], [4.61, 7.56, 32.3], [4.6, 2.99, 32.05], [4.07, 7.95, 31.3], [5.76, 2.93, 31.72], [3.54, 8.33, 30.27], [-0.11, 3.46, 30.34], [2.06, 8.09, 29.45], [0.99, 5.95, 30.58], [0.77, 10.68, 29.05], [1.08, 7.16, 30.49], [0.91, 4.76, 30.75], [1.29, 9.64, 29.31], [0.3, 11.79, 28.72], [5.47, 3.99, 29.18], [5.68, 5.1, 28.6], [3.14, 15.51, 28.23]], "largest_force_eV_per_A": 0.054}, "notes_on_the_results": {"warnings": ["Alone, the slab of SiC₂N₄ has states deep in its gap, as a face that isn't fully reconstructed does. Its bare levels, the dipole and the work may therefore be far from a real surface's, and so may the line-up where the crystals hardly bond.", "The joined cell has rearranged, moving an atom of N in SiC₂N₄ by 4.6 Å, and another search could end elsewhere.", "Alone, the slab of SiC₂N₄ has rearranged, moving an atom of N by 3.8 Å. Its bare levels are that slab's, and the work is measured against it.", "In the joined cell, through much of the slab of SiC₂N₄, some distances between neighbours have changed by about 0.8 Å beyond any strain, so it may no longer have the structure that is named."]}, "run_times": ["structure search with the learned potential PET-MAD and D3 (304 atoms): 1,474 s on 16 vCPUs (AMD EPYC).", "r²SCAN+rVV10 potentials and edges of a bulk crystal in our DFT code, 2 runs (14 to 32 atoms): 5 to 22 s each on 16 vCPUs (AMD EPYC, Intel Xeon).", "HSE06 band edges of a bulk crystal in our DFT code (32 atoms): 7 s on 60 vCPUs (AMD EPYC).", "HSE06 band edges of a bulk crystal in our DFT code (14 atoms): 7 s on 16 vCPUs (AMD EPYC).", "r²SCAN+rVV10 relaxation of a slab in our DFT code (304 atoms): 1,520 s on 60 vCPUs (Intel Xeon).", "r²SCAN+rVV10 single point of a slab in our DFT code (304 atoms): 314 s on 60 vCPUs (Intel Xeon).", "r²SCAN+rVV10 relaxation of a slab in our DFT code, 3 runs (112 to 192 atoms): 159 to 711 s each on 16 vCPUs (AMD EPYC).", "r²SCAN+rVV10 single point of a slab in our DFT code, 2 runs (112 to 192 atoms): 66 to 140 s each on 16 vCPUs (AMD EPYC)."]}